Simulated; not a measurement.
{"material": "amorphous Si₆₀Ta₂₅La₁₅ oxide", "family": "silicate, aluminate and oxynitride glasses", "design": {"Al": 0, "Mg": 0, "Sr": 0, "La": 15, "Y": 0, "Sc": 0, "Ta": 25, "Ti": 0, "nitrogen": 0}, "nominal_atomic_percent": {"Si": 19.67, "Ta": 8.2, "La": 4.92, "O": 67.21}, "method": "One small cell of this glass, which a learned potential quenched from the melt. r²SCAN in the DFT code relaxed the atoms without spin, in a cell whose volume the potential had set, and HSE06 was run on the result. A gap lies between a cell's highest filled and lowest empty levels at Γ, so tail and defect states count. The formation energy is from the elements' crystals and O₂ and N₂ molecules, with no correction. The quench is many orders of magnitude faster than any real melt's, and the glass has no hydrogen or pores, so a deposited film may be denser or lighter. This composition may crystallise or unmix when it is really melted.", "check_against_measurements": "None of these values has been checked against measurements.", "atoms_in_the_cell": {"La": 3, "O": 52, "Si": 15, "Ta": 7}, "shows_crystalline_order": false, "formation_energy_ev_per_atom": -3.031, "r2scan_gap_ev": 4.159, "hse06_gap_ev": 5.281, "relaxation": {"converged": true, "steps": 9, "energy_change_ev": -0.304, "largest_force_left_ev_per_angstrom": 0.05}, "structure_from_the_learned_potential": {"cubic_cell_side_angstrom": 10.55, "positions_angstrom": {"La": [[2.923, 1.846, 3.655], [3.77, 1.061, 9.973], [10.413, 8.306, 6.971]], "O": [[8.386, 0.226, 10.514], [10.319, 6.193, 0.197], [4.638, 10.36, 7.962], [7.615, 2.864, 3.919], [4.968, 2.769, 8.163], [9.535, 1.247, 3.244], [3.319, 3.781, 9.776], [4.508, 7.802, 7.763], [8.755, 7.13, 5.673], [2.519, 3.415, 7.337], [1.271, 4.117, 0.892], [5.241, 4.037, 3.41], [9.696, 3.814, 2.55], [7.952, 2.339, 1.391], [9.377, 6.46, 2.812], [3.12, 9.31, 9.992], [0.318, 1.977, 7.079], [1.709, 7.594, 8.095], [6.502, 8.374, 0.899], [1.461, 1.289, 9.432], [4.033, 6.363, 3.745], [5.939, 1.294, 10.503], [1.896, 5.41, 5.841], [3.199, 2.381, 1.387], [1.714, 10.198, 7.411], [7.412, 3.785, 7.458], [3.669, 4.974, 1.524], [4.358, 5.27, 7.784], [0.605, 7.619, 4.761], [9.291, 6.279, 8.227], [7.305, 9.51, 8.403], [1.262, 3.076, 4.582], [9.292, 8.393, 9.65], [6.727, 6.437, 7.626], [5.302, 6.521, 9.907], [9.839, 10.473, 8.314], [5.015, 9.043, 3.026], [9.809, 4.558, 6.309], [6.805, 1.166, 7.218], [10.022, 9.209, 2.637], [3.162, 8.231, 5.386], [6.144, 9.369, 6.052], [7.089, 5.139, 5.08], [6.878, 0.1, 2.136], [9.704, 9.75, 5.0], [5.987, 6.044, 1.883], [5.659, 2.976, 5.676], [7.797, 6.298, 10.489], [1.491, 5.93, 2.924], [7.435, 8.398, 3.447], [4.161, 0.405, 4.929], [1.381, 0.249, 3.666]], "Si": [[7.235, 1.011, 0.82], [6.44, 3.78, 4.498], [0.719, 0.805, 8.121], [8.722, 2.543, 2.789], [6.184, 10.234, 7.452], [2.833, 3.837, 0.773], [5.274, 6.499, 8.284], [3.756, 3.869, 8.224], [6.272, 2.684, 7.161], [8.648, 9.838, 9.265], [10.374, 10.474, 3.643], [6.386, 6.798, 0.511], [4.725, 5.395, 2.648], [9.167, 6.756, 9.772], [6.504, 9.11, 2.341]], "Ta": [[3.017, 8.887, 8.242], [9.243, 7.96, 3.918], [8.126, 5.486, 6.694], [0.914, 3.636, 6.26], [0.078, 5.297, 1.863], [4.666, 9.247, 4.87], [2.234, 6.649, 4.565]]}}, "structure_relaxed_by_dft": {"cubic_cell_side_angstrom": 10.55, "positions_angstrom": {"La": [[2.844, 1.739, 3.672], [3.797, 0.983, 9.96], [10.384, 8.338, 6.99]], "O": [[8.455, 0.179, 0.028], [10.318, 6.206, 0.211], [4.676, 10.341, 7.949], [7.603, 2.88, 3.904], [4.961, 2.734, 8.14], [9.567, 1.298, 3.325], [3.348, 3.682, 9.8], [4.548, 7.796, 7.666], [8.729, 7.129, 5.706], [2.537, 3.441, 7.321], [1.294, 4.091, 0.899], [5.264, 4.079, 3.411], [9.686, 3.837, 2.558], [7.993, 2.321, 1.383], [9.426, 6.489, 2.805], [3.017, 9.262, 9.833], [0.36, 1.978, 7.002], [1.728, 7.547, 7.942], [6.379, 8.445, 0.921], [1.538, 1.324, 9.34], [4.001, 6.388, 3.697], [5.981, 1.187, 10.531], [1.927, 5.431, 5.792], [3.181, 2.287, 1.421], [1.653, 10.164, 7.338], [7.4, 3.795, 7.425], [3.679, 4.901, 1.527], [4.368, 5.255, 7.85], [0.574, 7.61, 4.694], [9.288, 6.229, 8.269], [7.349, 9.548, 8.425], [1.286, 3.109, 4.576], [9.357, 8.406, 9.588], [6.741, 6.418, 7.65], [5.279, 6.601, 9.895], [9.856, 10.534, 8.322], [4.974, 9.197, 3.069], [9.826, 4.557, 6.279], [6.834, 1.184, 7.226], [9.896, 9.25, 2.688], [3.165, 8.262, 5.402], [6.212, 9.4, 6.05], [7.097, 5.142, 5.105], [6.965, 0.102, 2.192], [9.646, 9.724, 5.059], [5.965, 6.077, 1.866], [5.663, 2.965, 5.654], [7.789, 6.424, 10.526], [1.484, 5.896, 2.933], [7.348, 8.33, 3.451], [4.113, 0.381, 5.068], [1.335, 0.166, 3.746]], "Si": [[7.283, 0.975, 0.837], [6.44, 3.803, 4.5], [0.754, 0.817, 8.078], [8.727, 2.553, 2.802], [6.222, 10.251, 7.465], [2.849, 3.742, 0.791], [5.274, 6.517, 8.272], [3.764, 3.844, 8.249], [6.266, 2.684, 7.144], [8.7, 9.871, 9.276], [10.305, 10.462, 3.728], [6.344, 6.87, 0.516], [4.715, 5.405, 2.639], [9.171, 6.786, 9.782], [6.463, 9.144, 2.378]], "Ta": [[2.996, 8.865, 8.094], [9.177, 7.943, 3.918], [8.145, 5.491, 6.711], [0.931, 3.651, 6.254], [0.099, 5.275, 1.846], [4.693, 9.265, 4.936], [2.21, 6.696, 4.548]]}}, "run_times": ["a learned potential's quench at 7 K/ps in LAMMPS, 4 melts to a run, 4 runs (396 to 400 atoms): 3,525 to 4,287 s each on 4 vCPUs (AMD EPYC, Intel Xeon).", "a learned potential's quench of 6 small cells in LAMMPS (79 atoms): 254 s on 4 vCPUs (AMD EPYC).", "r²SCAN relaxation, 6 runs (76 to 79 atoms): 44 to 79 s each on 16 vCPUs (AMD EPYC, Intel Xeon).", "r²SCAN single point, 6 runs (76 to 79 atoms): 5 to 12 s each on 16 vCPUs (AMD EPYC, Intel Xeon).", "HSE06 single point, 6 runs (76 to 79 atoms): 14 to 29 s each on 16 vCPUs (AMD EPYC, Intel Xeon)."]}